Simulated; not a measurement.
{"step": "NH3* + F* → NH2* + HF*", "face": "β-Mo₂N(001)", "method": "r²SCAN+rVV10 single points in two plane-wave PAW programs, our DFT code and VASP 6.6.1 (at 600 eV, mostly on its GW or hard potentials, with real-space projectors and from a rough start in RPBE), on a saddle and the minima on its two sides, as rev-vdW-DF2 made them from a learned potential's path. They share the slab of 108 atoms, the k-mesh and the smearing. Both values are without spin, so that they can be compared. rev-vdW-DF2 found no moment at the saddle, though r²SCAN may have a lower, magnetic state. The minima needn't be the lowest states of the reactants and products, and a star marks what is adsorbed. This tests the programs, and says nothing of the functional's own error.", "bonded": {"before": "N to 1 Mo; F to 1 Mo", "top": "N to 2 Mo; F to 1 Mo", "after": "N to 2 Mo; F to 1 Mo"}, "top_above_the_minimum_before_it_eV": {"our DFT code": 1.495, "VASP": 1.489, "difference": "0.006 eV, 0.4% of their mean size"}, "top_above_the_minimum_after_it_eV": {"our DFT code": 0.047, "VASP": 0.045, "difference": "0.002 eV, of values near zero"}, "run_times": ["r²SCAN+rVV10 single point on a slab in our DFT code, with a search for lower electronic states, 3 runs (113 atoms): 195 to 356 s each on 16 vCPUs (AMD EPYC, Intel Xeon)."]}